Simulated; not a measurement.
{"formula": "Mg4B6O12S", "space_group": "I-43m", "property": "phonon spectrum", "method": {"name": "harmonic phonons by finite displacements in r²SCAN", "program": "The DFT code for the forces and phonopy 4.13 for the interpolation, with our own scripts for the force constants and sums", "known_error": "In our tests of r²SCAN on insulators without moments, the highest optical frequency at Γ, without any longitudinal shift, was typically 1.3% from the measured one (91 crystals) and the entropy at 298 K 1.2% (62), with nine in ten within about 6 and 4%, but one soft polar mode was 30% too low."}, "notes": ["The force constants are from frozen waves at 3 distinct wavevectors, on a superlattice that is at least 13 Å across.", "The LO–TO splitting is from Born charges and ε∞ found by perturbation theory with r²SCAN.", "The optical frequencies at Γ are without the shift of the longitudinal modes.", "The sums over the modes are given whether or not the crystal survives to each temperature, and leave out anharmonicity and thermal expansion.", "An instability between the calculated wavevectors could be missed, as could a weak one to a uniform strain.", "The Debye temperature is that of a Debye spectrum with the same mean frequency, and can lie far from the usual one, which rests on the sound waves.", "The dispersion's lines are in the reciprocal axes of the conventional cell, and run from Γ up to the wave that doubles the primitive cell. A point with * is interpolated, which is least sure for the lowest branches, and can make a real mode imaginary. At ζ = 0 the longitudinal modes have their shift for that direction.", "The remaining notes are on the crystal's structure and ground state.", "The gap in r²SCAN is typically 20 to 30% too narrow, by our tests."], "values": {"has_imaginary_modes": false, "highest_frequency_cm-1": 1169, "optical_frequencies_at_gamma_cm-1": [142, 142, 142, 160, 160, 160, 212, 212, 212, 294, 306, 306, 326, 326, 326, 329, 329, 329, 375, 375, 375, 407, 407, 422, 423, 487, 487, 487, 490, 490, 490, 637, 637, 637, 681, 681, 681, 688, 713, 713, 713, 721, 721, 802, 802, 802, 827, 827, 848, 875, 875, 875, 896, 896, 896, 1019, 1019, 1019, 1062, 1062, 1062, 1093, 1093, 1099, 1099, 1099], "highest_longitudinal_frequency_at_gamma_cm-1": 1157, "frequencies_at_zone_boundary_cm-1": {"N": [104, 113, 133, 148, 163, 172, 189, 199, 214, 222, 237, 237, 263, 267, 275, 276, 293, 293, 310, 343, 355, 358, 377, 383, 414, 417, 420, 466, 466, 508, 513, 521, 537, 546, 563, 568, 592, 600, 677, 678, 705, 705, 708, 727, 728, 737, 789, 800, 852, 861, 863, 868, 879, 891, 893, 899, 911, 977, 983, 986, 1022, 1058, 1070, 1076, 1088, 1099, 1110, 1123, 1169], "H": [142, 142, 142, 190, 190, 190, 199, 199, 199, 242, 242, 257, 257, 257, 266, 266, 266, 340, 340, 340, 372, 372, 372, 375, 394, 394, 477, 477, 477, 485, 485, 485, 490, 598, 598, 598, 600, 600, 600, 619, 619, 682, 682, 764, 764, 764, 769, 867, 867, 867, 892, 892, 892, 892, 892, 892, 956, 956, 956, 1000, 1006, 1024, 1024, 1024, 1094, 1094, 1161, 1161, 1161]}, "dispersion_cm-1": {"(ζ, 0, 0)": {"ζ = 0": [0, 0, 0, 142, 142, 142, 160, 160, 183, 212, 212, 217, 294, 306, 306, 326, 326, 329, 329, 329, 334, 375, 375, 390, 407, 407, 422, 423, 487, 487, 490, 490, 490, 494, 637, 637, 641, 681, 681, 681, 688, 713, 713, 721, 721, 732, 802, 802, 802, 827, 827, 848, 875, 875, 896, 896, 896, 1004, 1019, 1019, 1030, 1062, 1062, 1093, 1093, 1099, 1099, 1099, 1157], "ζ = 1/2*": [109, 109, 157, 162, 162, 179, 185, 186, 186, 206, 219, 219, 256, 279, 292, 292, 296, 307, 336, 342, 342, 373, 373, 386, 393, 413, 447, 468, 468, 473, 504, 524, 524, 527, 571, 571, 610, 661, 661, 668, 674, 687, 700, 742, 742, 747, 762, 849, 849, 858, 867, 869, 869, 882, 895, 895, 908, 983, 983, 1006, 1028, 1048, 1048, 1051, 1081, 1104, 1134, 1134, 1165], "ζ = 1": [142, 142, 142, 190, 190, 190, 199, 199, 199, 242, 242, 257, 257, 257, 266, 266, 266, 340, 340, 340, 372, 372, 372, 375, 394, 394, 477, 477, 477, 485, 485, 485, 490, 598, 598, 598, 600, 600, 600, 619, 619, 682, 682, 764, 764, 764, 769, 867, 867, 867, 892, 892, 892, 892, 892, 892, 956, 956, 956, 1000, 1006, 1024, 1024, 1024, 1094, 1094, 1161, 1161, 1161]}, "(ζ, ζ, 0)": {"ζ = 0": [0, 0, 0, 142, 142, 142, 160, 160, 183, 212, 212, 217, 294, 306, 306, 326, 326, 329, 329, 329, 334, 375, 375, 390, 407, 407, 422, 423, 487, 487, 490, 490, 490, 494, 637, 637, 641, 681, 681, 681, 688, 713, 713, 721, 721, 732, 802, 802, 802, 827, 827, 848, 875, 875, 896, 896, 896, 1004, 1019, 1019, 1030, 1062, 1062, 1093, 1093, 1099, 1099, 1099, 1157], "ζ = 1/4*": [75, 79, 132, 138, 153, 167, 170, 182, 192, 201, 207, 210, 280, 291, 292, 305, 307, 316, 324, 340, 344, 372, 376, 386, 409, 414, 417, 461, 473, 474, 503, 505, 514, 515, 596, 597, 618, 653, 684, 686, 698, 703, 713, 727, 727, 730, 787, 800, 828, 852, 857, 866, 870, 873, 894, 895, 900, 993, 1003, 1003, 1034, 1041, 1069, 1080, 1095, 1104, 1107, 1113, 1162], "ζ = 1/2": [104, 113, 133, 148, 163, 172, 189, 199, 214, 222, 237, 237, 263, 267, 275, 276, 293, 293, 310, 343, 355, 358, 377, 383, 414, 417, 420, 466, 466, 508, 513, 521, 537, 546, 563, 568, 592, 600, 677, 678, 705, 705, 708, 727, 728, 737, 789, 800, 852, 861, 863, 868, 879, 891, 893, 899, 911, 977, 983, 986, 1022, 1058, 1070, 1076, 1088, 1099, 1110, 1123, 1169]}, "(ζ, ζ, ζ)": {"ζ = 0": [0, 0, 0, 142, 142, 142, 160, 160, 183, 212, 212, 217, 294, 306, 306, 326, 326, 329, 329, 329, 334, 375, 375, 390, 407, 407, 422, 423, 487, 487, 490, 490, 490, 494, 637, 637, 641, 681, 681, 681, 688, 713, 713, 721, 721, 732, 802, 802, 802, 827, 827, 848, 875, 875, 896, 896, 896, 1004, 1019, 1019, 1030, 1062, 1062, 1093, 1093, 1099, 1099, 1099, 1157], "ζ = 1/2*": [109, 109, 152, 152, 152, 189, 189, 189, 228, 228, 248, 248, 248, 257, 257, 257, 263, 331, 331, 331, 340, 369, 369, 369, 412, 412, 412, 461, 461, 531, 531, 531, 559, 559, 559, 565, 570, 636, 636, 636, 702, 702, 702, 743, 743, 783, 783, 783, 860, 860, 860, 881, 881, 881, 881, 895, 895, 988, 988, 988, 1032, 1032, 1093, 1093, 1093, 1106, 1106, 1106, 1146], "ζ = 1": [142, 142, 142, 190, 190, 190, 199, 199, 199, 242, 242, 257, 257, 257, 266, 266, 266, 340, 340, 340, 372, 372, 372, 375, 394, 394, 477, 477, 477, 485, 485, 485, 490, 598, 598, 598, 600, 600, 600, 619, 619, 682, 682, 764, 764, 764, 769, 867, 867, 867, 892, 892, 892, 892, 892, 892, 956, 956, 956, 1000, 1006, 1024, 1024, 1024, 1094, 1094, 1161, 1161, 1161]}}, "density_of_states": {"bin_width_cm-1": 100, "percent_of_modes": [1, 11, 12, 11, 8, 10, 7, 8, 13, 5, 8, 5]}, "mean_frequency_cm-1": 594, "mean_frequency_by_element_cm-1": {"Mg": 331, "B": 839, "O": 587, "S": 262}, "debye_temperature_of_the_mean_frequency_K": 1139, "widest_gap_cm-1": 0, "zero_point_energy_meV_per_atom": 110.5, "vibrational_free_energy_meV_per_atom": {"50 K": 110, "100 K": 110, "200 K": 106, "298 K": 97, "600 K": 43, "1000 K": -77}, "vibrational_entropy_J_per_K_mol_atoms": {"50 K": 0.3, "100 K": 1.8, "200 K": 6.3, "298 K": 10.9, "600 K": 23.1, "1000 K": 34.3}, "isochoric_heat_capacity_J_per_K_mol_atoms": {"50 K": 0.9, "100 K": 3.8, "200 K": 9.4, "298 K": 13.8, "600 K": 20.6, "1000 K": 23.1}, "isochoric_specific_heat_at_298_K_J_per_g_K": 0.82, "mean_on_site_force_constant_N_per_m": {"Mg": 192, "B": 493, "O": 403, "S": 152}, "rms_displacement_along_one_axis_at_298_K_Å": {"Mg": 0.078, "B": 0.064, "O": 0.072, "S": 0.08}, "rms_displacement_along_one_axis_at_0_K_Å": {"Mg": 0.051, "B": 0.049, "O": 0.051, "S": 0.05}}, "structure": {"cell": {"a": 7.682}, "sites": [["Mg", "8c", 0.1803, 0.1803, 0.1803], ["B", "12d", 0.25, 0.5, 0], ["O", "24g", 0.1451, 0.1451, 0.4303], ["S", "2a", 0, 0, 0]], "relaxed_in": "r²SCAN", "starting_structure": "a guess, made by putting other elements into another crystal's structure, and relaxing or resizing it with learned potentials"}, "ground_state": {"method": "r²SCAN", "program": "dft", "energy_above_hull_meV_per_atom": 0, "magnetic_order": "none"}, "notes_on_the_results": {"notes": ["The zone's boundary is listed only where a wave doubles the cell. The softest mode there has 40% of its kinetic energy on O, 27% on Mg and 23% on S. S moves furthest.", "The spectrum has no gap wider than 6 cm⁻¹."]}, "run_times": {"this_property": ["r²SCAN single point (23 atoms, 4×4×4 k-mesh): 13 s on 4 vCPUs (AMD EPYC).", "r²SCAN single point, 32 runs: from 6 s (23 atoms, 4×4×4 k-mesh) to 32 s (46 atoms, 32 k-points) on 16 vCPUs, summing to 11 min.", "r²SCAN DFPT permittivity and Born charges with their ground state (23 atoms, 4×4×4 k-mesh, further k-points of its own for the field's response): 9 s on 16 vCPUs (AMD EPYC).", "phonopy, phonon spectrum and thermal properties from given force constants (23 atoms): 5 s on 4 vCPUs (Intel Xeon).", "phonopy, phonon density of states from given force constants (23 atoms): 2 s on 4 vCPUs (Intel Xeon).", "phonopy, phonon dispersion from given force constants (23 atoms): 3 s on 4 vCPUs (Intel Xeon).", "Together these used 2.9 vCPU-hours."]}}